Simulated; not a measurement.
{"formula": "Sc4NiGe3", "space_group": "Pmm2", "property": "orbital make-up of the electronic states", "method": {"name": "r²SCAN, with Löwdin's projections of the states", "program": "our DFT code", "known_error": "In our tests on 61 crystals, our DFT code and VASP agreed within 0.05 eV on a centre and 1 point on a share nine times in ten, but another choice of orbitals often changes a share by 10 to 60% of itself, and typically moves a centre by 0.1 eV, or by 0.3 for an early metal's d and 0.7 for a metal's p."}, "notes": ["Our DFT code projects the states on free atoms' orbitals, made orthogonal by Löwdin's method, and our own script averages over energy, so counts and shares are approximate.", "A shell's centre is the mean energy of the middle 80% of its filled states, over all its element's atoms, and its marks are the means around their 10% and 90% points. Its count includes its share of the bonds, so a formally empty shell has one too.", "Energies are from the Fermi level, and states are counted down to −12 eV, or −17 for Sc 3d, Ge 4s and Ge 4p. A shell may have gaps between its marks, so its centre is a mean and needn't be a level. Weight in a distant band can pull a mark far out, and the centre too.", "Densities of states are of both spins, and are converged to about 5%, except beside narrow peaks and in dips. Those at the Fermi level are averaged over about 0.1 eV, so beside a steep edge they take in its tail.", "The rest of the states lies in shells that aren't named, such as most elements' outer s, or in no orbital, as between the atoms. Most metals' empty p shells aren't projected on, so their neighbours' counts and shares take in part of that weight.", "The d shell of Sc is wide enough to take in part of the neighbours' states, so its weight in the filled states and at the Fermi level can be too high."], "values": {"filled_shells": {"Sc 3d": {"electrons_per_atom": 1.9, "centre_eV": -1.75, "lower_mark_eV": -5.5, "upper_mark_eV": -0.2}, "Ni 3d": {"electrons_per_atom": 8.9, "centre_eV": -1.91, "lower_mark_eV": -2.7, "upper_mark_eV": -1.0}, "Ge 4s": {"electrons_per_atom": 1.4, "centre_eV": -8.91, "lower_mark_eV": -11.2, "upper_mark_eV": -5.2}, "Ge 4p": {"electrons_per_atom": 3.2, "centre_eV": -2.92, "lower_mark_eV": -5.8, "upper_mark_eV": -0.8}}, "states_at_the_fermi_level_per_eV_per_atom": 0.69, "mean_states_per_eV_per_atom_in_ranges_from_the_fermi_level": {"−1.5 to 0 eV": 0.69, "−0.3 to 0 eV": 0.63, "0 to 0.3 eV": 0.64, "0 to 1.5 eV": 0.64}, "shares_at_the_fermi_level_percent": {"Sc 3d": 62, "Ge 4p": 20, "Ni 3d": 9, "the rest": 9}, "states_at_the_fermi_level_per_eV_per_atom_of_its_element": {"Sc 3d": 0.85, "Ni 3d": 0.47, "Ge 4s": 0.009, "Ge 4p": 0.36}}, "structure": {"cell": {"a": 3.901, "b": 3.801, "c": 10.025}, "sites": [["Sc", "1a", 0, 0, 0], ["Sc", "1b", 0, 0.5, 0.2894], ["Sc", "1c", 0.5, 0, 0.5175], ["Sc", "1d", 0.5, 0.5, 0.7843], ["Ni", "1a", 0, 0, 0.7296], ["Ge", "1b", 0, 0.5, 0.5712], ["Ge", "1c", 0.5, 0, 0.2388], ["Ge", "1d", 0.5, 0.5, 0.0643]], "relaxed_in": "r²SCAN", "starting_structure": "a guess, made by putting other elements into a known structure and scaling its cell"}, "ground_state": {"method": "r²SCAN", "program": "our DFT code", "energy_above_hull_meV_per_atom": 118, "magnetic_order": "none"}, "notes_on_the_results": {"notes": ["Within 1.5 eV of the Fermi level the density of states, per eV and atom and averaged over about 0.1 eV, is highest (0.89) at the lower end of that range. Within 1.5 eV of the Fermi level it is lowest (0.44) at +0.40 eV."]}, "run_times": {"this_property": ["Our DFT code, r²SCAN single point with density of states (8 atoms, 324 k-points, 2,023-point k-mesh for the density of states): 26 s on 16 vCPUs (AMD EPYC)."]}}